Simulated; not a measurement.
{"property": "segregation of a dopant, solute or vacancy to a planar fault", "host": "Cu", "host_structure": "fcc", "fault": "intrinsic stacking fault on (1 1 1)", "guest": "interstitial H", "series": ["Interstitials at the intrinsic stacking fault on (1 1 1) in fcc Cu"], "definition": "A segregation energy is that of the cell with the guest at a site, less that with it at the reference, 8.3 Å from the fault's middle. A negative one means that the fault binds the guest.", "method": "r²SCAN, with plane waves and PAW, in a fixed periodic cell of 132 sites, in which the faults lie 23 Å apart and the guest 8.8 Å from its images. The learned potential PET-MAD, which knows no charge, relaxed 13 starts, in the empty spheres near the fault and far from it. r²SCAN relaxed every atom from 6 starts, among them the potential's lowest forms, keeping each start's symmetry. The plane waves faded out smoothly about a cutoff of 510 eV, with Gaussian smearing of 0.2 eV, and energies are taken to zero width. It was relaxed on 4×4×1 k-points, and its energy is on 7×7×2. The DFT code's search for lower electronic states ran on each final structure, on the coarser mesh, and included magnetic ones. PBEsol and RPBE repeated the main sites as single points on r²SCAN's structures, at 480 and 480 eV. The structures were scaled by 0.997 for PBEsol and 1.027 for RPBE, which brings the pure host to that functional's own volume. There is no spin–orbit coupling, and no vibration or temperature. Neighbours are listed out to 3.08 Å, or to 1.22 times the nearest one's distance if that is more.", "known_errors": "These segregation energies haven't been checked against measurements. Wider or longer cells, or denser k-meshes, moved the energies of ten substitutional solutes in nonmagnetic elemental metals by 0.005 eV (5%) on average, and at most by 0.02. Larger cells weren't tried in compounds. A search with three times the starts and no symmetry changed one of 13 cases drawn at random, none of them an interstitial, by over 0.01 eV. That was Ni in TiN, by 0.06, which can leave its site in several directions. A metal's expansion is an estimate, corrected by the finer mesh's stress and a guessed stiffness, and can differ by 0.05 Å from its relaxed structure's.", "segregation_energy_on_the_lowest_site_found_in_the_fault's_own_layers_eV": {"r2SCAN": -0.055, "PBEsol": -0.053, "RPBE": -0.038}, "agreement": "The methods agree on the sign. They span 0.017, or 35% of their mean size.", "sites": [{"height_ang": 0.0, "segregation_energy_eV": {"r2SCAN": -0.055, "PBEsol": -0.053, "RPBE": -0.038}, "r2SCAN": {"neighbours_ang": "6 Cu at 1.830", "bader_charge_e": -0.28, "segregation_on_the_coarser_mesh_eV": -0.049}}, {"height_ang": 2.06, "segregation_energy_eV": {"r2SCAN": -0.033}, "r2SCAN": {"neighbours_ang": "3 Cu at 1.821, 3 Cu at 1.835", "bader_charge_e": -0.28, "segregation_on_the_coarser_mesh_eV": -0.029}}, {"height_ang": -2.58, "segregation_energy_eV": {"r2SCAN": 0.187}, "r2SCAN": {"neighbours_ang": "4 Cu at 1.640, 9 Cu at 2.980, 3 Cu at 2.995", "bader_charge_e": -0.3, "segregation_on_the_coarser_mesh_eV": 0.176}}, {"height_ang": -4.13, "segregation_energy_eV": {"r2SCAN": -0.007}, "r2SCAN": {"neighbours_ang": "6 Cu at 1.827", "bader_charge_e": -0.28, "segregation_on_the_coarser_mesh_eV": -0.01}}, {"height_ang": -8.26, "role": "the reference", "stands_at_eV": 0.0, "r2SCAN": {"neighbours_ang": "6 Cu at 1.827", "bader_charge_e": -0.28}}, {"height_ang": -10.84, "segregation_energy_eV": {"r2SCAN": 0.205}, "r2SCAN": {"neighbours_ang": "4 Cu at 1.638, 3 Cu at 2.976, 6 Cu at 2.981, 3 Cu at 2.993", "bader_charge_e": -0.3, "segregation_on_the_coarser_mesh_eV": 0.193}}], "relaxation_volume_at_the_reference_from_the_cell's_pressure_r2SCAN_ang3": 2.8, "clean_fault_r2SCAN": {"energy_mJ_per_m2": 50.4, "expansion_along_the_normal_ang": 0.01, "volume_for_each_site_ang3": 11.43}, "perfect_crystal_r2SCAN": {"space_group": "Fm-3m (225)", "unstrained_cell_to_which_the_indices_refer": {"a_ang": 3.576, "b_ang": 3.576, "c_ang": 3.576, "alpha": 90.0, "beta": 90.0, "gamma": 90.0}, "bulk_modulus_at_fixed_shape_and_sites_GPa": 162}, "structures_r2SCAN": {"about": "The atoms are those nearest the guest, in Å from it, with z along the fault's normal.", "cell_ang": [[7.585, -4.379, 0.0], [0.0, 8.759, 0.0], [0.0, 0.0, 22.719]], "at_a_height_of_0.0_ang": ["H 0.000 0.000 0.000", "Cu 1.292 0.746 -1.060", "Cu -1.292 -0.746 1.060", "Cu 0.000 -1.492 -1.060", "Cu 1.292 -0.746 1.060", "Cu -1.292 0.746 -1.060", "Cu 0.000 1.492 1.060", "Cu 2.543 1.468 1.046", "Cu -2.543 -1.468 -1.046", "Cu 0.000 -2.936 1.046", "Cu 2.543 -1.468 -1.046", "Cu -2.543 1.468 1.046", "Cu 0.000 2.936 -1.046", "Cu 1.266 0.731 3.117", "Cu -1.266 -0.731 -3.117", "Cu 1.266 -0.731 -3.117", "Cu 0.000 -1.462 3.117", "Cu 0.000 1.462 -3.117", "Cu -1.266 0.731 3.117", "Cu 1.268 -3.647 -1.038", "Cu 2.525 -2.922 1.038", "Cu -2.525 2.922 -1.038", "Cu -1.268 3.647 1.038", "Cu 2.532 1.462 -3.111", "Cu -2.532 -1.462 3.111", "Cu 0.000 -2.923 -3.111", "Cu 2.532 -1.462 3.111", "Cu -2.532 1.462 -3.111", "Cu 0.000 2.923 3.111"], "at_the_reference": ["H 0.000 0.000 0.000", "Cu 1.290 0.745 1.056", "Cu 0.000 -1.490 1.056", "Cu -1.290 0.745 1.056", "Cu -1.290 -0.745 -1.058", "Cu 1.290 -0.745 -1.058", "Cu 0.000 1.490 -1.058", "Cu -2.543 -1.468 1.039", "Cu 2.543 -1.468 1.039", "Cu 0.000 2.936 1.039", "Cu 2.543 1.468 -1.040", "Cu 0.000 -2.936 -1.040", "Cu -2.543 1.468 -1.040", "Cu 0.000 0.000 3.121", "Cu 0.000 0.000 -3.123", "Cu 1.268 -3.647 1.033", "Cu -2.525 2.922 1.033", "Cu 2.525 -2.922 -1.034", "Cu -1.268 3.647 -1.034", "Cu 1.261 2.192 3.104", "Cu 2.529 -0.004 3.104", "Cu -1.268 -2.188 3.104", "Cu 1.268 -2.188 3.104", "Cu -2.529 -0.004 3.104", "Cu -1.261 2.192 3.104", "Cu 1.268 2.188 -3.106", "Cu 2.529 0.004 -3.106", "Cu -1.261 -2.192 -3.106", "Cu 1.261 -2.192 -3.106", "Cu -2.529 0.004 -3.106"]}, "run_times": ["r²SCAN relaxation of the perfect crystal, in the DFT code (1 atoms): 12 s on 8 vCPUs (AMD EPYC).", "r²SCAN relaxation of a fault, with single points of it and of the perfect crystal, in the DFT code (11 atoms): 221 s on 16 vCPUs (AMD EPYC).", "a search of a guest's sites and forms on the learned potential PET-MAD (132 atoms): 27 s on 16 vCPUs (Intel Xeon).", "r²SCAN runs of the wide cell without a guest, in the DFT code, 2 runs (132 atoms): 48 to 160 s each on 16 vCPUs (AMD EPYC).", "r²SCAN relaxation and single point of a guest at one site, in the DFT code, 6 runs (133 atoms): 611 to 1,039 s each on 16 vCPUs (AMD EPYC).", "PBEsol search for the perfect crystal's volume, in the DFT code (1 atoms): 4 s on 8 vCPUs (AMD EPYC).", "PBEsol single points on r²SCAN's structures, in the DFT code, 2 runs (133 atoms): 313 to 373 s each on 16 vCPUs (AMD EPYC).", "RPBE search for the perfect crystal's volume, in the DFT code (1 atoms): 6 s on 8 vCPUs (AMD EPYC).", "RPBE single points on r²SCAN's structures, in the DFT code, 2 runs (133 atoms): 316 to 520 s each on 16 vCPUs (AMD EPYC)."]}